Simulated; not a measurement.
{"formula": "ScTi2Sb", "space_group": "Cmcm", "property": "Bader charges", "method": {"name": "r²SCAN, with Bader's analysis of the density", "program": "our DFT code", "known_error": "In our tests on over 100 crystals, our DFT code's and VASP's mean charges of an element differed by 0.01 e in the median, and by about 0.3 e at most, in perchlorates, where our DFT code's match a calculation with all the electrons."}, "notes": ["Sites are numbered by element in the order of the structure's list, and are given only where an element's atoms differ by 0.05 e or more.", "A Bader charge is not an oxidation state: in a salt it's usually smaller, and in an alloy it also counts how the atoms share the space.", "Our own script averages the atoms' charges, and gives any maximum of the density on a bond between two like atoms of a non-metal or metalloid to those atoms.", "Electrons between the atoms, as in an electride, count as an atom's unless the density has a maximum there.", "The values leave out spin–orbit coupling."], "caution": "The crystal's structure or ground state is in some doubt; see the notes after the results.", "values": {"mean_charges_e": {"Sc": 1.43, "Ti": 0.31, "Sb": -2.06}, "charges_of_unlike_sites_e": {"Ti1": 0.26, "Ti2": 0.36}, "mean_basin_volumes_Å3": {"Sc": 12.8, "Ti": 16.3, "Sb": 35.5}}, "structure": {"cell": {"a": 4.032, "b": 19.91, "c": 4.028}, "sites": [["Sc", "4c", 0, 0.1926, 0.25], ["Ti", "4c", 0, 0.5517, 0.25], ["Ti", "4c", 0, 0.9476, 0.25], ["Sb", "4c", 0, 0.3402, 0.25]], "relaxed_in": "r²SCAN", "starting_structure": "a guess, made by putting other elements into another crystal's structure, and relaxing or resizing it with learned potentials"}, "ground_state": {"method": "r²SCAN", "program": "our DFT code", "energy_above_hull_meV_per_atom": 0, "magnetic_order": "antiferromagnetic", "kind_of_order_is_decided_in_this_method": false}, "notes_on_the_results": {"notes": ["The remaining notes are on the crystal's structure and ground state.", "The magnetic order is undecided, since the lowest states are too close to rank with confidence. DFT often gives a metal weak moments that the real one lacks, so this one's may not be real."]}, "run_times": {"this_property": ["Our DFT code, r²SCAN single point with Bader charges (8 atoms, 560 k-points, spin-polarised): 85 s on 16 vCPUs (AMD EPYC)."]}}